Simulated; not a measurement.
{"series": "Adsorption of the hydrides of C, N, O and F on bare bixbyite Y₂O₃(111)", "what_changes": "the element", "about": "These values are gathered from the members' own records, and the series may have further members that aren't given here. A pair of members is compared in the methods that have both. The methods disagree on it if two put it in opposite orders, each by more than any stated margin, and it's otherwise too close to tell if one is within that margin. Signs are counted likewise. A percentage is null where the mean size is within the margin. Agreement between methods doesn't show that they're right.", "quantities": [{"quantity": "adsorption energy, in eV", "methods_and_checks": ["Plane-wave PAW DFT, with one adsorbate in a periodic slab's cell. A learned potential proposed the poses, r²SCAN+rVV10 relaxed the best, and the other functionals took its lowest structure, which they relaxed again on metals and left as it was elsewhere, so another form may be lower in them. Each value is for the lowest structure found in which the adsorbate stays whole, counted from the clean slab and the free adsorbate, and is negative for binding. A member that reacted in every start, or in effect in its lowest structure, is missing. Reactions weren't searched for and no barrier was calculated, so a member with no remark on a lower product may be only metastable too. Members can also differ in their cell, as each one's coverage shows, and unlike surfaces in their slab's thickness and in how fully they're ended."], "members": [{"member": "CH4", "note": "0.5 per nm²; C partly bonded to the surface's Y at 3.21 Å", "r²SCAN+rVV10": -0.34, "rev-vdW-DF2": -0.27, "RPBE-D3": -0.34, "HSE06-D3": -0.37, "ωB97M-V": -0.35}, {"member": "NH3", "note": "0.5 per nm²; N bonded to the surface's Y at 2.56 Å, hydrogen-bonded", "r²SCAN+rVV10": -0.99, "rev-vdW-DF2": -0.91, "RPBE-D3": -0.84, "HSE06-D3": -0.99, "ωB97M-V": -1.0}, {"member": "H2O", "note": "0.5 per nm²; O bonded to the surface's Y at 2.46 Å, hydrogen-bonded; the search also met a lower product of a reaction, at -2.46 eV in r²SCAN+rVV10", "r²SCAN+rVV10": -1.03, "rev-vdW-DF2": -0.93, "RPBE-D3": -0.81, "HSE06-D3": -0.99, "ωB97M-V": -0.99}], "agreement": {"margin": 0.05, "all methods": {"on_each_member's_sign": {"agree": 3, "disagree": 0}, "on_each_pair's_order": {"agree": 2, "disagree": 0, "too_close_to_tell": 1}}, "rev-vdW-DF2 against r²SCAN+rVV10": {"on_each_member's_sign": {"agree": 3, "disagree": 0}, "on_each_pair's_order": {"agree": 2, "disagree": 0, "too_close_to_tell": 1}, "mean_difference": 0.0833, "mean_absolute_difference_as_percent_of_the_mean_size": 10.6, "mean_absolute_difference_in_changes_between_members_as_percent_of_their_mean_size": 4.3}, "RPBE-D3 against r²SCAN+rVV10": {"on_each_member's_sign": {"agree": 3, "disagree": 0}, "on_each_pair's_order": {"agree": 2, "disagree": 0, "too_close_to_tell": 1}, "mean_difference": 0.123, "mean_absolute_difference_as_percent_of_the_mean_size": 15.7, "mean_absolute_difference_in_changes_between_members_as_percent_of_their_mean_size": 31.9}, "HSE06-D3 against r²SCAN+rVV10": {"on_each_member's_sign": {"agree": 3, "disagree": 0}, "on_each_pair's_order": {"agree": 2, "disagree": 0, "too_close_to_tell": 1}, "mean_difference": 0.00333, "mean_absolute_difference_as_percent_of_the_mean_size": 3.0, "mean_absolute_difference_in_changes_between_members_as_percent_of_their_mean_size": 10.1}, "ωB97M-V against r²SCAN+rVV10": {"on_each_member's_sign": {"agree": 3, "disagree": 0}, "on_each_pair's_order": {"agree": 2, "disagree": 0, "too_close_to_tell": 1}, "mean_difference": 0.00667, "mean_absolute_difference_as_percent_of_the_mean_size": 2.5, "mean_absolute_difference_in_changes_between_members_as_percent_of_their_mean_size": 7.2}}}]}